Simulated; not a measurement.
{"series": "Diffusion of Mn along the Σ9 (114)[1-10] symmetric tilt boundary of metals", "what_changes": "the host", "about": "These values are gathered from the members' own records, and the series may have further members that aren't given here. A pair of members is compared in the methods that have both. The methods disagree on it if two put it in opposite orders, each by more than any stated margin, and it's otherwise too close to tell if one is within that margin. Signs are counted likewise. A percentage is null where the mean size is within the margin. Agreement between methods doesn't show that they're right.", "quantities": [{"quantity": "activation energy in the easiest direction, in eV", "methods_and_checks": ["r²SCAN forms and saddles in the DFT code, from a learned potential's search, with the other methods as single points on those structures, scaled to their own lattices. They're at 0 K, with one defect in a small periodic cell. Each activation energy counts from the lowest state in its own cell, so a boundary that binds the mover can have a higher one than the crystal and still carry more. H, B, C, N and O were made to travel only as interstitials. This sort missed its lab check, of activation energies in metals. Differences between guests in one metal were off by 0.41 eV, or 148% of their measured size. Differences between metals' self-diffusion were off by 0.50 eV, or 54% of their measured size. Most guests' measurements are of the triple product, which includes segregation, and were compared with the route's top over the guest in the perfect crystal. The median of three of our higher-energy boundaries stood for a polycrystal. Each was taken in its easiest direction, though a real polycrystal needs the harder ones too."], "members": [{"member": "Cu (fcc)", "r²SCAN": 1.57, "PBEsol": 1.78, "RPBE": 1.38}, {"member": "Mo (bcc)", "r²SCAN": 1.72, "PBEsol": 1.66, "RPBE": 1.58}, {"member": "Rh (fcc)", "r²SCAN": 2.66, "RPBE": 2.4}, {"member": "Ir (fcc)", "r²SCAN": 2.66, "PBEsol": 2.9, "RPBE": 2.5}], "agreement": {"margin": 0.05, "RPBE against r²SCAN": {"on_each_member's_sign": {"agree": 4, "disagree": 0}, "on_each_pair's_order": {"agree": 5, "disagree": 0, "too_close_to_tell": 1}, "mean_difference": -0.188, "mean_absolute_difference_as_percent_of_the_mean_size": 8.7, "mean_absolute_difference_in_changes_between_members_as_percent_of_their_mean_size": 9.3}, "PBEsol against r²SCAN": {"on_each_member's_sign": {"agree": 3, "disagree": 0}, "on_each_pair's_order": {"agree": 2, "disagree": 1}, "mean_difference": 0.13, "mean_absolute_difference_as_percent_of_the_mean_size": 8.6, "mean_absolute_difference_in_changes_between_members_as_percent_of_their_mean_size": 27.5}}}, {"quantity": "segregation energy of the lowest state, in eV (negative where it's bound)", "methods_and_checks": ["r²SCAN forms and saddles in the DFT code, from a learned potential's search, with the other methods as single points on those structures, scaled to their own lattices. They're at 0 K, with one defect in a small periodic cell. Each activation energy counts from the lowest state in its own cell, so a boundary that binds the mover can have a higher one than the crystal and still carry more. H, B, C, N and O were made to travel only as interstitials. This sort missed its lab check, of activation energies in metals. Differences between guests in one metal were off by 0.41 eV, or 148% of their measured size. Differences between metals' self-diffusion were off by 0.50 eV, or 54% of their measured size. Most guests' measurements are of the triple product, which includes segregation, and were compared with the route's top over the guest in the perfect crystal. The median of three of our higher-energy boundaries stood for a polycrystal. Each was taken in its easiest direction, though a real polycrystal needs the harder ones too."], "members": [{"member": "Cu (fcc)", "r²SCAN": -0.29, "PBEsol": -0.19, "RPBE": -0.19}, {"member": "Mo (bcc)", "r²SCAN": -0.61, "PBEsol": -1.14, "RPBE": -0.82}, {"member": "Rh (fcc)", "r²SCAN": -0.33, "RPBE": -0.19}, {"member": "Ir (fcc)", "r²SCAN": -0.34, "PBEsol": -0.15, "RPBE": -0.21}], "agreement": {"margin": 0.05, "RPBE against r²SCAN": {"on_each_member's_sign": {"agree": 4, "disagree": 0}, "on_each_pair's_order": {"agree": 3, "disagree": 0, "too_close_to_tell": 3}, "mean_difference": 0.04, "mean_absolute_difference_as_percent_of_the_mean_size": 36.9, "mean_absolute_difference_in_changes_between_members_as_percent_of_their_mean_size": 111.3}, "PBEsol against r²SCAN": {"on_each_member's_sign": {"agree": 3, "disagree": 0}, "on_each_pair's_order": {"agree": 2, "disagree": 0, "too_close_to_tell": 1}, "mean_difference": -0.08, "mean_absolute_difference_as_percent_of_the_mean_size": 66.1, "mean_absolute_difference_in_changes_between_members_as_percent_of_their_mean_size": 225.0}}}, {"quantity": "activation energy in the easiest direction less the perfect crystal's, in eV", "methods_and_checks": ["r²SCAN forms and saddles in the DFT code, from a learned potential's search, with the other methods as single points on those structures, scaled to their own lattices. They're at 0 K, with one defect in a small periodic cell. Each activation energy counts from the lowest state in its own cell, so a boundary that binds the mover can have a higher one than the crystal and still carry more. H, B, C, N and O were made to travel only as interstitials. This sort missed its lab check, of activation energies in metals. Differences between guests in one metal were off by 0.41 eV, or 148% of their measured size. Differences between metals' self-diffusion were off by 0.50 eV, or 54% of their measured size. Most guests' measurements are of the triple product, which includes segregation, and were compared with the route's top over the guest in the perfect crystal. The median of three of our higher-energy boundaries stood for a polycrystal. Each was taken in its easiest direction, though a real polycrystal needs the harder ones too."], "members": [{"member": "Cu (fcc)", "r²SCAN": -0.32, "PBEsol": -0.25, "RPBE": -0.27}, {"member": "Mo (bcc)", "r²SCAN": -2.64, "PBEsol": -2.36, "RPBE": -2.25}, {"member": "Rh (fcc)", "r²SCAN": -0.95, "RPBE": -0.94}, {"member": "Ir (fcc)", "r²SCAN": -1.62, "PBEsol": -1.64, "RPBE": -1.48}], "agreement": {"margin": 0.05, "RPBE against r²SCAN": {"on_each_member's_sign": {"agree": 4, "disagree": 0}, "on_each_pair's_order": {"agree": 6, "disagree": 0}, "mean_difference": 0.148, "mean_absolute_difference_as_percent_of_the_mean_size": 10.7, "mean_absolute_difference_in_changes_between_members_as_percent_of_their_mean_size": 16.1}, "PBEsol against r²SCAN": {"on_each_member's_sign": {"agree": 3, "disagree": 0}, "on_each_pair's_order": {"agree": 3, "disagree": 0}, "mean_difference": 0.11, "mean_absolute_difference_as_percent_of_the_mean_size": 8.1, "mean_absolute_difference_in_changes_between_members_as_percent_of_their_mean_size": 12.9}}}, {"quantity": "activation energy of that mover's dilute flux in the easiest direction less the perfect crystal's, in eV (with the segregation energy counted)", "methods_and_checks": ["r²SCAN forms and saddles in the DFT code, from a learned potential's search, with the other methods as single points on those structures, scaled to their own lattices. They're at 0 K, with one defect in a small periodic cell. Each activation energy counts from the lowest state in its own cell, so a boundary that binds the mover can have a higher one than the crystal and still carry more. H, B, C, N and O were made to travel only as interstitials. This sort missed its lab check, of activation energies in metals. Differences between guests in one metal were off by 0.41 eV, or 148% of their measured size. Differences between metals' self-diffusion were off by 0.50 eV, or 54% of their measured size. Most guests' measurements are of the triple product, which includes segregation, and were compared with the route's top over the guest in the perfect crystal. The median of three of our higher-energy boundaries stood for a polycrystal. Each was taken in its easiest direction, though a real polycrystal needs the harder ones too."], "members": [{"member": "Cu (fcc)", "r²SCAN": -0.61, "PBEsol": -0.44, "RPBE": -0.45}, {"member": "Mo (bcc)", "r²SCAN": -3.25, "PBEsol": -3.5, "RPBE": -3.08}, {"member": "Rh (fcc)", "r²SCAN": -1.29, "RPBE": -1.13}, {"member": "Ir (fcc)", "r²SCAN": -1.95, "PBEsol": -1.79, "RPBE": -1.69}], "agreement": {"margin": 0.05, "RPBE against r²SCAN": {"on_each_member's_sign": {"agree": 4, "disagree": 0}, "on_each_pair's_order": {"agree": 6, "disagree": 0}, "mean_difference": 0.188, "mean_absolute_difference_as_percent_of_the_mean_size": 10.6, "mean_absolute_difference_in_changes_between_members_as_percent_of_their_mean_size": 3.6}, "PBEsol against r²SCAN": {"on_each_member's_sign": {"agree": 3, "disagree": 0}, "on_each_pair's_order": {"agree": 3, "disagree": 0}, "mean_difference": 0.0267, "mean_absolute_difference_as_percent_of_the_mean_size": 10.0, "mean_absolute_difference_in_changes_between_members_as_percent_of_their_mean_size": 15.9}}}]}